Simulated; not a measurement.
{"title": "Electromigration barriers: the La antisite with a vacancy in LaSi2", "crystal": {"formula": "LaSi2", "structure": "ThSi2 type", "space group": "I4_1/amd (141)", "r²SCAN conventional cell's edges in Å, and its angles": [4.376, 4.376, 13.696, 90.0, 90.0, 90.0]}, "method": "Plane-wave PAW DFT in our DFT code, in a periodic cell of 96 sites, at the perfect crystal's lattice at 0 K, with no spin–orbit coupling or zero-point energy. The learned potential PET-MAD proposed the starting structures, and gives none of the values. Structures and vibrations are r²SCAN's, without spin, with 0.25 eV of Gaussian smearing and k-points about 0.25 Å⁻¹ apart. Energies are single points on an interpolated mesh that is three times as fine, extrapolated from 0.15 eV of smearing to none, each with a search for lower electronic and magnetic states at 0.36 Å⁻¹. PBEsol and RPBE take those structures, scaled to their own volumes of the crystal. The smooth cutoff's middle is 360 eV in r²SCAN and 360 eV in the others. Each energy is corrected to zero pressure, by r²SCAN's stress and bulk modulus. The vibrations of the saddle of hop 4, the saddle of hop 7, the saddle of hop 9, the saddle of hop 12, the saddle of hop 14, the saddle of hop 15, the saddle of hop 17, the saddle of hop 19, the saddle of hop 20 and the saddle of hop 21 were run separately, in 85 minutes on an H100, and aren't among its listed runs.", "lab_check": "This method missed its lab check. The main method differed from the measured values of 12 energies of vacancies' formation and migration by 12% on average; 5 elements' activation energies of self-diffusion by 3% on average; 5 elements' diffusion coefficients at high temperatures by a factor of 6.9 on average (all too low); 7 tracers' activation energies in compounds by 27% on average (5 too high); and 4 tracers' diffusion coefficients in compounds by a factor of 110 on average (all too low). Those are in Al, Co, Cu, Mo, MoSi2, Ni2Si, Ni3Al, NiAl, TiAl and W, and we found no firm value for Ru, Rh or Ir. Only the compounds' tracers were outside our limits. Compounds were taken as exactly stoichiometric, though a slight excess of one element can move their energies by more than these misses.", "our_tests": "In r²SCAN, in five or six crystals of high symmetry, cells of over twice the size moved 24 single defects' formation energies by 2% on average (0.13 eV at most), and 10 vacancies' barriers by 2% (0.08 eV). One of those cells' 9 searches for an interstitial missed its lowest form, by 0.2 eV. Denser k-points moved such energies by under 1% on average, and prefactors by up to threefold. A second search, on another potential, repeated 20 of 20 defects' barriers, and VASP's single points differed on 13 by under 1% on average (0.04 eV at most). A search can still miss a lower form or route. ", "about": "As this defect travels it carries 1 La atom with it and 2 Si atoms the other way. A migration barrier is the highest saddle of the lowest route found on which the defect advances without end, over the lowest form that has the same atoms, which needn't lie on that route. How much it carries depends on its number too, so the activation energy adds its formation energy, with atoms taken from or given to the bulk. That is an effective energy at 300 °C, with the chemical potentials that the bulk's single defects set at the exact composition. Rates are from classical harmonic transition-state theory, with the forms in equilibrium with each other, and are poor for barriers under about 0.15 eV. All methods use r²SCAN's vibrations of all the free atoms, in which any mode under 1.0 THz counts as that, but for a saddle's unstable one. Diffusion is that of a walk on the listed hops. A hop with no prefactor of its own takes that of r²SCAN's limiting one, and a form with no vibrations of its own takes the entropy of r²SCAN's lowest. The walk's count of parallel paths can be threefold off. The temperatures stand for a working chip, an accelerated test and the hottest step in making its wiring, at zero pressure. The current's force isn't calculated here. Lengths are in Å, volumes in Å³, charges in e and moments in μB. Bader charges are rough, and are left out where the program found their basins unstable.", "search": {"about": "The potential tried hops of near atoms of either element into an empty site, and of two in a chain where one alone fell back. The defect had to stay within about 5 Å across, with at most three further misplaced atoms or empty sites. It sought no saddle over 7 eV. r²SCAN screened the likely hops by single points, and refined the lowest routes by climbing-image elastic bands.", "on the potential": {"forms": 138, "elastic bands": 402}, "in r²SCAN": {"single points": 50, "relaxations": 18, "elastic bands": 22}}, "effective formation energy of its lowest form, eV": {"r²SCAN": 4.48, "PBEsol": 4.58, "RPBE": 4.11, "spread": "0.47 eV, or 11% of their mean size"}, "binding energy of form 1 against its parts far apart (Si vacancy and La on Si's site), in eV, positive if bound": {"r²SCAN": 2.13, "PBEsol": 2.36, "RPBE": 2.13}, "supercell": [[8.7528, -8.7528, 0.0], [-8.7528, -8.7528, 0.0], [0.0, 0.0, -13.6957]], "perfect crystal, in r²SCAN": {"Si": {"mean Bader charge": -0.72, "mean Bader volume": 21.6}, "La": {"mean Bader charge": 1.43, "mean Bader volume": 22.4}}, "forms, with energies over each method's lowest": [{"form": 1, "energy, eV": {"r²SCAN": 0.0, "PBEsol": 0.0, "RPBE": 0.0}, "in r²SCAN": {"parts": [{"part": "Si vacancy", "neighbours": {"La": "1 at 1.17", "Si": "2 at 2.31"}, "neighbours in the perfect cell": {"Si": "1 at 2.34, 2 at 2.44"}, "neighbours' mean Bader charges": {"La": 0.89, "Si": -0.94}}, {"part": "La on Si's site", "neighbours": {"Si": "4 at 3.02", "La": "4 at 3.33"}, "Bader charge": 0.89, "Bader volume": 25.6}], "the parts' distances from each other, from an antisite's lattice site": [2.34], "other atoms far off any site, with that distance": [["La", 1.17]], "structure": {"elements, in order": "Si62La33", "positions": [[-2.1884, -10.8238, -5.6229], [-2.1882, -10.9571, -7.9943], [-0.0166, -10.9357, -9.1026], [-0.0058, -13.1245, -12.5104], [-0.0054, -10.9247, -11.4411], [-0.0028, -13.1569, -1.1445], [2.1421, -8.7528, -2.2432], [2.2156, -10.938, -5.7033], [2.1475, -8.7527, -4.5937], [2.1832, -10.9352, -8.0332], [2.1882, -13.1291, -2.2438], [-6.592, -6.5675, -5.7032], [2.1882, -13.1291, -4.6043], [-6.5596, -6.5701, -8.0331], [-4.36, -6.5696, -9.1027], [-4.3921, -8.7528, -12.549], [-4.3711, -6.5807, -11.4412], [-4.2595, -8.7527, -1.2247], [-2.1882, -4.4165, -2.254], [-2.1882, -6.6814, -5.623], [-2.1881, -4.4219, -4.6046], [-2.1882, -6.5485, -7.9946], [-0.0165, -6.5698, -9.1027], [0.0156, -8.7528, -12.5493], [-0.0055, -6.5808, -11.4411], [-0.1175, -8.7526, -1.2249], [2.188, -4.3765, -2.2438], [2.2156, -6.5676, -5.7032], [2.1882, -4.3763, -4.6043], [2.1833, -6.5702, -8.0331], [4.3757, -6.5659, -9.1051], [4.3798, -8.7528, -12.5293], [4.3773, -6.5642, -11.4381], [4.3403, -8.7528, -1.1677], [-2.1882, -13.0893, -2.2539], [6.5647, -6.5288, -5.6804], [-2.1882, -13.0834, -4.6044], [6.5646, -6.5682, -8.0145], [4.3757, -10.9396, -9.1051], [-4.3709, -4.3808, -12.5104], [4.3773, -10.9413, -11.4382], [-4.3735, -4.3486, -1.1446], [6.5645, -8.7528, -2.2546], [-2.188, -2.2234, -5.6804], [6.5648, -8.7525, -4.5926], [-2.1882, -2.1845, -8.0146], [0.0007, -2.1869, -9.1051], [-0.0058, -4.381, -12.5103], [-0.0011, -2.1886, -11.4383], [-0.003, -4.3486, -1.1445], [-6.5189, -8.7528, -2.2432], [2.1607, -2.1852, -5.7032], [-6.5236, -8.7527, -4.5937], [2.1931, -2.1824, -8.0331], [-4.36, -10.9357, -9.1027], [4.3819, -4.3719, -12.5104], [-4.3711, -10.9248, -11.4411], [4.3792, -4.4042, -1.1446], [0.0007, -15.3186, -9.1051], [-0.0034, 0.0, -12.5292], [-0.001, -15.3168, -11.4382], [0.0359, 0.0, -1.1676], [-2.1883, -10.9439, 0.0097], [0.1682, -11.1095, -3.4238], [-0.0028, -13.1284, -6.8659], [2.1881, -13.129, -10.2717], [2.1873, -10.9382, 0.018], [4.377, -10.9404, -3.424], [-6.5638, -6.5673, 0.018], [-4.5447, -6.3958, -3.4239], [-4.3787, -8.7526, -6.8577], [-2.1883, -8.7527, -10.2717], [-2.1884, -6.5616, 0.0098], [0.1684, -6.3958, -3.4238], [0.0024, -8.7527, -6.8576], [2.1886, -8.7527, -10.2703], [2.1873, -6.5674, 0.0181], [4.3769, -6.5653, -3.424], [4.381, -8.7527, -6.8443], [6.5645, -8.7527, -10.2719], [6.5645, -6.5695, -0.0031], [-0.0003, -15.318, -3.4239], [-4.3736, -4.3769, -6.866], [-2.1883, -4.3756, -10.2733], [-2.1883, -2.1834, -0.0031], [-0.0004, -2.1876, -3.4239], [-0.0027, -4.377, -6.8661], [2.1881, -4.3763, -10.2717], [2.1889, -2.1856, 0.0181], [-4.5449, -11.1099, -3.4239], [4.3792, -4.3757, -6.866], [-2.1883, -13.1299, -10.2733], [-0.0044, 0.0001, -6.8445], [-6.5651, -8.7527, -10.2703], [-2.1887, -8.7526, -3.4246]]}}}, {"form": 2, "energy, eV": {"r²SCAN": 0.84, "PBEsol": 0.86, "RPBE": 0.82}, "in r²SCAN": {"parts": ["Si vacancy", {"part": "La on Si's site", "moment": 0.44}], "the parts' distances from each other, from an antisite's lattice site": [2.44], "other atoms far off any site, with that distance": [["La", 1.22]]}}, {"form": 3, "energy, eV": {"r²SCAN": 2.04, "PBEsol": 2.29, "RPBE": 2.06}, "in r²SCAN": {"parts": ["Si vacancy", "La on Si's site"], "the parts' distances from each other, from an antisite's lattice site": [5.97], "other atoms far off any site, with that distance": [["La", 1.02]]}}, {"form": 4, "energy, eV": {"r²SCAN": 2.04, "PBEsol": 2.27, "RPBE": 2.02}, "in r²SCAN": {"parts": ["Si vacancy", "La on Si's site"], "the parts' distances from each other, from an antisite's lattice site": [4.96], "other atoms far off any site, with that distance": [["La", 1.01]]}}, {"form": 5, "energy, eV": {"r²SCAN": 2.06, "PBEsol": 2.31, "RPBE": 2.09}, "in r²SCAN": {"parts": ["Si vacancy", "La on Si's site"], "the parts' distances from each other, from an antisite's lattice site": [5.01], "other atoms far off any site, with that distance": [["La", 1.02]]}}, {"form": 6, "energy, eV": {"r²SCAN": 2.13, "PBEsol": 2.39, "RPBE": 2.14}, "in r²SCAN": {"parts": ["Si vacancy", "La on Si's site"], "the parts' distances from each other, from an antisite's lattice site": [4.96], "other atoms far off any site, with that distance": [["La", 0.95]]}}, {"form": 7, "energy, eV": {"r²SCAN": 2.15, "PBEsol": 2.37, "RPBE": 2.15}, "in r²SCAN": {"parts": ["Si vacancy", "La on Si's site"], "the parts' distances from each other, from an antisite's lattice site": [4.06], "other atoms far off any site, with that distance": [["La", 0.89]]}}, {"form": 8, "energy, eV": {"r²SCAN": 2.16, "PBEsol": 2.37, "RPBE": 2.16}, "in r²SCAN": {"parts": ["Si vacancy", "La on Si's site"], "the parts' distances from each other, from an antisite's lattice site": [5.47], "other atoms far off any site, with that distance": [["La", 0.98]]}}, {"form": 9, "energy, eV": {"r²SCAN": 2.19, "PBEsol": 2.42, "RPBE": 2.2}, "in r²SCAN": {"parts": ["Si vacancy", "La on Si's site"], "the parts' distances from each other, from an antisite's lattice site": [5.97], "other atoms far off any site, with that distance": [["La", 0.98]]}}, {"form": 10, "energy, eV": {"r²SCAN": 2.21, "PBEsol": 2.42, "RPBE": 2.19}, "in r²SCAN": {"parts": ["Si vacancy", "La on Si's site"], "the parts' distances from each other, from an antisite's lattice site": [5.97], "other atoms far off any site, with that distance": [["La", 0.96]]}}, {"form": 11, "energy, eV": {"r²SCAN": 2.26, "PBEsol": 2.44, "RPBE": 2.23}, "in r²SCAN": {"parts": ["Si vacancy", "La on Si's site"], "the parts' distances from each other, from an antisite's lattice site": [5.47], "other atoms far off any site, with that distance": [["La", 0.98]]}}, {"form": 12, "energy, eV": {"r²SCAN": 2.27, "PBEsol": 2.45, "RPBE": 2.23}, "in r²SCAN": {"parts": ["Si vacancy", "La on Si's site"], "the parts' distances from each other, from an antisite's lattice site": [4.38], "other atoms far off any site, with that distance": [["La", 0.96]]}}, {"form": 13, "energy, eV": {"r²SCAN": 2.27, "PBEsol": 2.39, "RPBE": 2.27}, "in r²SCAN": {"parts": ["Si vacancy", "La on Si's site"], "the parts' distances from each other, from an antisite's lattice site": [4.38], "other atoms far off any site, with that distance": [["La", 1.31]]}}, {"form": 14, "energy, eV": {"r²SCAN": 2.28, "PBEsol": 2.51, "RPBE": 2.28}, "in r²SCAN": {"parts": ["Si vacancy", "La on Si's site"], "the parts' distances from each other, from an antisite's lattice site": [4.96], "other atoms far off any site, with that distance": [["La", 0.95]]}}, {"form": 15, "energy, eV": {"r²SCAN": 2.3, "PBEsol": 2.54, "RPBE": 2.29}, "in r²SCAN": {"parts": ["Si vacancy", "La on Si's site"], "the parts' distances from each other, from an antisite's lattice site": [4.06], "other atoms far off any site, with that distance": [["La", 1.03]]}}, {"form": 16, "energy, eV": {"r²SCAN": 2.43, "PBEsol": 2.64, "RPBE": 2.35}, "in r²SCAN": {"parts": ["Si vacancy", "La on Si's site"], "the parts' distances from each other, from an antisite's lattice site": [4.96], "other atoms far off any site, with that distance": [["La", 0.83], ["Si", 0.63]]}}, {"form": 17, "energy, eV": {"r²SCAN": 2.6, "PBEsol": 2.9, "RPBE": 2.55}, "in r²SCAN": {"parts": ["Si vacancy", "La on Si's site"], "the parts' distances from each other, from an antisite's lattice site": [4.38], "other atoms far off any site, with that distance": [["La", 0.83]]}}], "hops, with energies likewise": [{"hop": 1, "from form": 4, "to form": 1, "moves": ["Si goes 2.21 Å, from Si's site to Si's site", "Si goes 1.85 Å, from Si's site to Si's site", "La goes 1.34 Å"], "saddle, eV": {"r²SCAN": 2.14, "PBEsol": 2.29, "RPBE": 2.04}}, {"hop": 2, "from form": 13, "to form": 13, "moves": ["La goes 1.77 Å along about ⟨010⟩"], "saddle, eV": {"r²SCAN": 2.38, "PBEsol": 2.44, "RPBE": 2.37}}, {"hop": 3, "from form": 7, "to form": 2, "moves": ["Si goes 2.11 Å along about ⟨102⟩, from Si's site to Si's site", "La goes 1.43 Å"], "saddle, eV": {"r²SCAN": 2.38, "PBEsol": 2.35, "RPBE": 2.23}}, {"hop": 4, "from form": 8, "to form": 8, "moves": ["La goes 2.36 Å along about ⟨201⟩, from La's site to off the sites", "La goes 2.36 Å along about ⟨02-1⟩, from off the sites to La's site"], "saddle, eV": {"r²SCAN": 2.43, "PBEsol": 2.62, "RPBE": 2.42}, "r²SCAN Vineyard prefactor from form 1, THz": 39.0}, {"hop": 5, "from form": 6, "to form": 16, "moves": ["La goes 1.35 Å, from off the sites to Si's site"], "saddle, eV": {"r²SCAN": 2.51, "PBEsol": 2.73, "RPBE": 2.43}}, {"hop": 6, "from form": 5, "to form": 13, "moves": ["Si goes 2.21 Å, from Si's site to Si's site"], "saddle, eV": {"r²SCAN": 2.52, "PBEsol": 2.51, "RPBE": 2.4}}, {"hop": 7, "from form": 9, "to form": 3, "moves": ["La goes 2.4 Å along about ⟨01-1⟩, from off the sites to La's site", "La goes 2.39 Å, from La's site to off the sites"], "saddle, eV": {"r²SCAN": 2.56, "PBEsol": 2.78, "RPBE": 2.52}, "r²SCAN Vineyard prefactor from form 1, THz": 10.0}, {"hop": 8, "from form": 15, "to form": 1, "moves": ["Si goes 2.44 Å, from Si's site to Si's site", "La goes 1.38 Å"], "saddle, eV": {"r²SCAN": 2.61, "PBEsol": 2.58, "RPBE": 2.46}}, {"hop": 9, "from form": 16, "to form": 2, "moves": ["Si goes 2.15 Å along about ⟨01-2⟩, from Si's site to Si's site", "Si goes 1.73 Å, from Si's site to Si's site", "La goes 1.07 Å, from Si's site to off the sites"], "saddle, eV": {"r²SCAN": 2.68, "PBEsol": 2.59, "RPBE": 2.45}, "r²SCAN Vineyard prefactor from form 1, THz": 38.0}, {"hop": 10, "from form": 12, "to form": 17, "moves": ["La goes 1.45 Å, from off the sites to Si's site"], "saddle, eV": {"r²SCAN": 2.71, "PBEsol": 2.96, "RPBE": 2.63}}, {"hop": 11, "from form": 3, "to form": 10, "moves": ["La goes 1.94 Å along about ⟨010⟩"], "saddle, eV": {"r²SCAN": 2.68, "PBEsol": 2.91, "RPBE": 2.6}}, {"hop": 12, "from form": 17, "to form": 13, "moves": ["La goes 1.53 Å, from Si's site to off the sites"], "saddle, eV": {"r²SCAN": 2.72, "PBEsol": 2.96, "RPBE": 2.65}, "r²SCAN Vineyard prefactor from form 1, THz": 4.4}, {"hop": 13, "from form": 11, "to form": 8, "moves": ["La goes 1.94 Å along about ⟨010⟩"], "saddle, eV": {"r²SCAN": 2.68, "PBEsol": 2.93, "RPBE": 2.61}, "r²SCAN Vineyard prefactor from form 1, THz": 6.8}, {"hop": 14, "from form": 11, "to form": 7, "moves": ["Si goes 2.25 Å, from Si's site to Si's site"], "saddle, eV": {"r²SCAN": 2.68, "PBEsol": 2.62, "RPBE": 2.5}, "r²SCAN Vineyard prefactor from form 1, THz": 170.0}, {"hop": 15, "from form": 6, "to form": 3, "moves": ["Si goes 2.39 Å, from Si's site to Si's site"], "saddle, eV": {"r²SCAN": 2.66, "PBEsol": 2.69, "RPBE": 2.51}, "r²SCAN Vineyard prefactor from form 1, THz": 46.0}, {"hop": 16, "from form": 8, "to form": 7, "moves": ["Si goes 2.32 Å, from Si's site to Si's site"], "saddle, eV": {"r²SCAN": 2.71, "PBEsol": 2.66, "RPBE": 2.54}, "r²SCAN Vineyard prefactor from form 1, THz": 86.0}, {"hop": 17, "from form": 4, "to form": 12, "moves": ["Si goes 2.15 Å along about ⟨001⟩, from Si's site to Si's site"], "saddle, eV": {"r²SCAN": 2.76, "PBEsol": 2.65, "RPBE": 2.54}, "r²SCAN Vineyard prefactor from form 1, THz": 190.0}, {"hop": 18, "from form": 10, "to form": 6, "moves": ["Si goes 2.29 Å, from Si's site to Si's site"], "saddle, eV": {"r²SCAN": 2.73, "PBEsol": 2.72, "RPBE": 2.57}}, {"hop": 19, "from form": 14, "to form": 15, "moves": ["Si goes 2.23 Å, from Si's site to Si's site"], "saddle, eV": {"r²SCAN": 2.77, "PBEsol": 2.81, "RPBE": 2.63}, "r²SCAN Vineyard prefactor from form 1, THz": 47.0}, {"hop": 20, "from form": 5, "to form": 9, "moves": ["Si goes 2.21 Å along about ⟨001⟩, from Si's site to Si's site"], "saddle, eV": {"r²SCAN": 2.82, "PBEsol": 2.76, "RPBE": 2.66}, "r²SCAN Vineyard prefactor from form 1, THz": 210.0}, {"hop": 21, "from form": 14, "to form": 13, "moves": ["Si goes 2.14 Å along about ⟨001⟩, from Si's site to Si's site"], "saddle, eV": {"r²SCAN": 2.84, "PBEsol": 2.75, "RPBE": 2.67}, "r²SCAN Vineyard prefactor from form 1, THz": 340.0}], "directions": {"in the basal plane": {"the hops in one period of r²SCAN's route, each in some orientation and sense": [13, 4, 13, 14, 3, 3, 14, 13, 4, 13, 14, 3, 3, 14], "limiting hop": {"r²SCAN": 13, "PBEsol": 16, "RPBE": 16}, "migration barrier, eV": {"r²SCAN": 2.68, "PBEsol": 2.66, "RPBE": 2.54, "spread": "0.15 eV, or 6% of their mean size"}, "form 1 isn't on this route, whose barrier from its own lowest form is, in eV": {"r²SCAN": 1.85, "PBEsol": 2.08, "RPBE": 1.8}, "activation energy, with its formation, eV": {"r²SCAN": 7.17, "PBEsol": 7.24, "RPBE": 6.65, "spread": "0.59 eV, or 8% of their mean size"}, "r²SCAN migration volume": 16.5, "rates": {"r²SCAN unstable mode, i THz": 1.4, "r²SCAN Vineyard prefactor from form 1, in the fixed cell, THz": 6.8, "prefactor with thermal expansion, as used, THz": 380.0, "prefactor in a method with another limiting hop or lowest form, from r²SCAN's vibrations of those, with thermal expansion, as used, THz": {"PBEsol": 1100.0, "RPBE": 1100.0}, "log10 of the passages over one such saddle each way, per second, over the number of defects in the lowest form": {"100 °C": {"r²SCAN": -21.7, "PBEsol": -20.9, "RPBE": -19.3, "spread": 2.4}, "300 °C": {"r²SCAN": -9.0, "PBEsol": -8.3, "RPBE": -7.3, "spread": 1.7}, "400 °C": {"r²SCAN": -5.5, "PBEsol": -4.9, "RPBE": -4.0, "spread": 1.5}}}, "log10 of the defect's own diffusion coefficient at 300 °C, in cm²/s": {"r²SCAN": -23.7, "PBEsol": -24.0, "RPBE": -22.5}, "limiting saddle, in r²SCAN": {"moving atoms": [{"element": "La", "off the straight line": 0.75, "neighbours": {"Si": "2 at 2.76, 1 at 2.91, 1 at 3.49", "La": "1 at 2.95, 1 at 3.26, 1 at 3.45, 1 at 3.47"}, "Bader charge": 0.82, "Bader volume": 24.1}], "structure": {"elements, in order": "Si62La33", "positions": [[-2.1994, -10.8782, -5.7048], [-2.1839, -8.7653, -4.5455], [-2.1, -10.9308, -8.0453], [0.0009, -10.9268, -9.2117], [0.0112, -13.0451, -12.5395], [0.0028, -13.1592, -1.1836], [2.4679, -8.7671, -2.3485], [2.2342, -10.9524, -5.6859], [2.2186, -8.7522, -4.6579], [2.1031, -10.9417, -8.0176], [2.1732, -13.1284, -2.2653], [-6.6171, -6.5703, -5.7122], [2.1765, -13.1416, -4.6061], [-6.5816, -6.5769, -8.0383], [-4.3889, -6.5749, -9.0964], [-4.3017, -8.7176, -12.6034], [-4.4533, -6.5731, -11.4253], [-4.8604, -8.8669, -1.1789], [-2.1942, -4.5115, -2.2477], [-2.1905, -6.6496, -5.6992], [-2.1898, -4.4671, -4.6044], [-2.1866, -6.5608, -8.0449], [0.0176, -6.5597, -9.1057], [-0.0278, -8.7608, -12.6141], [0.0731, -6.6005, -11.4351], [0.4853, -8.8188, -1.2037], [2.199, -4.3669, -2.2623], [2.2507, -6.5475, -5.7157], [2.2032, -4.3715, -4.6066], [2.2088, -6.5635, -8.0406], [4.3877, -6.5562, -9.1225], [4.3728, -8.7516, -12.4985], [4.3973, -6.5484, -11.4528], [4.4905, -8.7708, -1.1251], [-2.1715, -13.0722, -2.2691], [6.561, -6.5408, -5.6969], [-2.186, -13.0657, -4.6159], [6.5637, -6.5495, -8.0267], [4.3207, -10.9539, -9.0712], [-4.4459, -4.3523, -12.5062], [4.3212, -10.9355, -11.4029], [-4.398, -4.3718, -1.1611], [6.561, -8.7799, -2.3278], [-2.1873, -2.2495, -5.6934], [6.563, -8.7718, -4.6568], [-2.2126, -2.1974, -8.0237], [-0.0019, -2.2024, -9.0934], [0.0544, -4.3806, -12.5071], [-0.0248, -2.1782, -11.4165], [0.0158, -4.3759, -1.1627], [-6.842, -8.7659, -2.3419], [2.1613, -2.1976, -5.7123], [-6.596, -8.7709, -4.6548], [2.2076, -2.1888, -8.0428], [-4.3249, -10.9231, -9.1071], [4.3872, -4.353, -12.5356], [-4.3352, -10.8928, -11.4515], [4.3875, -4.3584, -1.1762], [-0.0119, -15.3233, -9.1227], [-0.0049, 0.0452, -12.4961], [-0.0235, -15.2479, -11.4514], [-0.1183, -0.0263, -1.1227], [-2.1179, -11.1152, 0.0888], [0.054, -10.9411, -3.4565], [-0.0057, -13.1134, -6.865], [2.157, -13.1417, -10.2518], [2.2474, -10.9833, 0.004], [4.4227, -10.9952, -3.4433], [-6.6131, -6.5557, -0.0108], [-4.5185, -6.5674, -3.4733], [-4.3786, -8.7571, -6.8616], [-2.1691, -8.7167, -10.2959], [-2.1954, -6.1606, 0.2998], [0.1377, -6.5502, -3.4908], [0.0053, -8.755, -6.8634], [2.1869, -8.7397, -10.2685], [2.2482, -6.5416, -0.0132], [4.4308, -6.5378, -3.4456], [4.3942, -8.7543, -6.8699], [6.5546, -8.7466, -10.262], [6.563, -6.5482, -0.0246], [-0.0509, -15.3162, -3.4621], [-4.3851, -4.3962, -6.8512], [-2.2009, -4.3552, -10.2464], [-2.2002, -2.2229, 0.0104], [-0.044, -2.2413, -3.4464], [0.0097, -4.3909, -6.8604], [2.2205, -4.365, -10.2726], [2.1064, -2.2329, 0.0373], [-4.4262, -10.9411, -3.4536], [4.3854, -4.3591, -6.8651], [-2.1857, -13.1419, -10.2745], [-0.0199, -0.0122, -6.8793], [-6.5713, -8.7571, -10.2796], [-2.1905, -8.3628, -1.6638]]}}}, "along c": {"the hops in one period of r²SCAN's route, each in some orientation and sense": [13, 4, 13, 14, 3, 3, 14, 13, 4, 13, 14, 3, 3, 14], "limiting hop": {"r²SCAN": 13, "PBEsol": 16, "RPBE": 16}, "energies and rates": "the same as in the basal plane", "log10 of the defect's own diffusion coefficient at 300 °C, in cm²/s": {"r²SCAN": -23.1, "PBEsol": -23.1, "RPBE": -21.8}}}, "for reference, copper's vacancy, calculated alike": {"migration barrier, eV": {"r²SCAN": 0.81, "PBEsol": 0.82, "RPBE": 0.69}, "activation energy, with its formation, eV": {"r²SCAN": 1.96, "PBEsol": 2.07, "RPBE": 1.68}}, "doubts": ["Some of these results are doubtful; see the notes after them."], "notes_on_the_results": {"doubts": ["The potential's search left paths untried or unsettled that might be lower.", "The search found other magnetic states, lower by up to 0.02 eV in r²SCAN. Their energies are used, but their structures weren't relaxed again. r²SCAN tends to overstate metals' magnetism."]}, "run_times": ["r²SCAN relaxation of the crystal, and its stresses in each functional, in our DFT code (6 atoms): 198 s on 16 vCPUs (AMD EPYC).", "r²SCAN relaxation in our DFT code (96 atoms): 10 s on one H200.", "r²SCAN single point, with a search for lower electronic states, in our DFT code (96 atoms): 13 s on one H200.", "PBEsol single point, with a search for lower electronic states, in our DFT code (96 atoms): 12 s on one H200.", "RPBE single point, with a search for lower electronic states, in our DFT code (96 atoms): 13 s on one H200.", "r²SCAN vibrations in our DFT code, 2 runs (96 atoms): 11 to 15 s each on one H200.", "search for forms and paths on a learned potential (95 atoms): 2,985 s on 16 vCPUs (AMD EPYC).", "r²SCAN single points on proposed structures in our DFT code, 9 runs (95 atoms): 106 to 1,459 s each on 16 vCPUs (AMD EPYC, Intel Xeon).", "r²SCAN relaxation in our DFT code, 18 runs (95 atoms): 8 to 13 s each on one H100.", "r²SCAN climbing-image elastic band in our DFT code, 22 runs (95 atoms): 20 to 30 s each on one H100.", "r²SCAN single point, with a search for lower electronic states, in our DFT code, 38 runs (95 atoms): 14 to 37 s each on one H100.", "PBEsol single point, with a search for lower electronic states, in our DFT code, 38 runs (95 atoms): 13 to 20 s each on one H100.", "RPBE single point, with a search for lower electronic states, in our DFT code, 38 runs (95 atoms): 13 to 23 s each on one H100.", "r²SCAN vibrations, for some of the atoms, in our DFT code, 5 runs (95 atoms): 56 to 125 s each on one H100.", "r²SCAN vibrations, for some of the atoms, in our DFT code, 9 runs (95 atoms): 2,711 to 11,392 s each on 16 vCPUs (AMD EPYC, Intel Xeon, Intel Xeon 6975P-C)."]}